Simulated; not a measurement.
{"material": "P4₂/nmc ZrO₂(001) on Cmc2₁ Rb₂Se₃(010)", "family": "junctions of semiconductors and insulators", "design": {"substrate": "Rb2Se3", "film": "ZrO2 P4_2/nmc", "fit": 1}, "method": "One abrupt interface between two stoichiometric slabs in vacuum, at 0 K, with the film strained to the substrate. Indices are on the axes of each space group's standard setting. Each crystal was relaxed beforehand in r²SCAN+rVV10 in VASP. The learned potential PET-MAD ranked its faces and endings, and with D3 chose the arrangement, and but for magnetic metals and some other magnets set the film's thinning and inner displacements and each slab's far face, which DFT holds as they are. r²SCAN+rVV10 in our DFT code (PAW, 480 eV, dipole correction) relaxed up to 6 Å on each side of the interface, and the same atoms of each slab alone, for up to three pairs of endings. The values are those of the pair with the highest work of separation less the cost of its two cuts, which is the potential's less what the bare slabs gain in DFT. Band edges are those of the unstrained bulk crystals in HSE06, plus any spin–orbit shift from r²SCAN in VASP, lined up by the atoms' potentials in each slab's middle, and followed to the interface along any field there.", "check_against_measurements": {"summary": "The valence offsets were compared with published measurements on 103 pairs, whatever face was measured, and the conduction offsets on 40, many of them derived from measured gaps. They were 0.91 and 0.93 eV off (root mean square). Half of the valence offsets were within 0.38 eV, but 19 missed by over 1 eV, and the worst by 3.9 eV. Sorted afterwards, those with a face that is said to be made neutral by a partly filled plane, or with a warning of a field, did no better than predicting no change, and those with a gap of over 6 eV were about 1.2 eV off. The work and the dipole are unchecked. About a fifth of the library was added after this comparison: most of its magnets, ordered alloys and semimetals, every crystal of over 24 atoms, and those with Pr, Nd or a noble gas.", "properties": {"valence offset": {"bar": "missed, with a mean error in a change of 0.92 eV, against a bar of 0.35 and 1.76 for predicting no change", "least_change_taken_as_resolved": "0.95 eV"}, "conduction offset": {"bar": "missed, with a mean error in a change of 0.70 eV, against a bar of 0.35 and 1.42 for predicting no change", "least_change_taken_as_resolved": "0.95 eV"}}}, "warnings": ["Nothing tests how far the two crystals would react in time, or whether this interface could be grown. Other faces, endings or oxygen contents can give very different values."], "caution": "Some of these results are doubtful; see the notes after them.", "substrate": {"formula": "Rb2Se3", "space_group": "Cmc2_1", "lattice_lengths_A": [7.808, 10.818, 7.88], "face": "(010)", "cells_in_the_ending": 1, "outer_planes_before_relaxing": "Rb₂, Se₂ at 0.9 Å, Se at 1.5 Å, Se at 2.3 Å", "on_the_relaxed_bare_face": "each element's outermost atom lies at a depth of 0.0 Å for Rb and 0.7 Å for Se", "hse06_gap_eV": 1.54, "r2scan_rvv10_gap_without_spin_orbit_coupling_eV": 0.94, "spin_orbit_coupling_included": true, "bare_ionisation_energy_eV": 3.6, "bare_electron_affinity_eV": 2.06}, "film": {"formula": "ZrO2", "space_group": "P4_2/nmc", "lattice_lengths_A": [3.596, 3.596, 5.201], "face": "(001)", "cells_in_the_ending": 1, "outer_planes_before_relaxing": "O, Zr at 1.0 Å, O at 2.1 Å, O at 2.6 Å", "on_the_relaxed_bare_face": "each element's outermost atom lies at a depth of 0.0 Å for O and 1.0 Å for Zr", "note": "The lattice lengths are the unstrained crystal's, and the bare levels the strained film's.", "hse06_gap_eV": 5.69, "r2scan_rvv10_gap_without_spin_orbit_coupling_eV": 4.58, "spin_orbit_coupling_included": true, "bare_ionisation_energy_eV": 8.99, "bare_electron_affinity_eV": 3.3}, "fit": "5 cells of ZrO₂(001) on 1 of Rb₂Se₃(010), with [2-10] along [100], in 61.5 Å² and 155 atoms; the film is strained by −2.0% and −2.9% in the plane and +1.2% along its normal", "values": {"valence_offset_eV": -2.86, "conduction_offset_eV": 1.29, "work_of_separation_J_per_m2": 0.49, "shortest_distance_across_A": 2.79, "interface_dipole_eV": 2.54, "alignment": "straddling (type I), with the lower conduction edge in Rb₂Se₃ and the higher valence edge in Rb₂Se₃"}, "standard_errors": {}, "definitions": {"valence_offset_eV": "The film's valence edge less the substrate's.", "conduction_offset_eV": "The film's conduction edge less the substrate's.", "work_of_separation_J_per_m2": "The energy to part the interface into two relaxed slabs, with the film still strained.", "shortest_distance_across_A": "The shortest distance between an atom of the substrate and one of the film.", "interface_dipole_eV": "How far joining raises the film's levels against the substrate's, from where a common vacuum level puts them."}, "search": ["the learned potential PET-MAD, with D3's dispersion, relaxed 32 placings, and has a work of separation of 0.56 J/m² for this one", "Rb₂Se₃ ends, before relaxing and in one cell of its face, in Rb₂, Se₂ at 0.9 Å, Se at 1.5 Å, Se at 2.3 Å", "ZrO₂ ends, before relaxing and in one cell of its face, in O, Zr at 1.0 Å, O at 2.1 Å, O at 2.6 Å"], "other_endings": [], "bonding": "shortest distance across 2.79 Å (O–Rb, the film's atom first); contacts within 1.17 times their covalent radii and 0.7 Å of both atoms' shortest: O–Rb 9.8 per nm² at 2.79–3.30 Å, Zr–Se 3.3 per nm² at 3.00–3.12 Å, Zr–Rb 3.3 per nm² at 3.63–3.69 Å", "structure": {"cell_A": [[7.808, 0.0, 0.0], [0.0, 7.88, 0.0], [0.0, 0.0, 60.48]], "symbols": "Rb Rb Se Se Se Se Se Se Rb Rb Rb Rb Se Se Se Se Se Se Rb Rb Rb Rb Se Se Se Se Se Se Rb Rb Rb Rb Se Se Se Se Se Se Rb Rb Rb Rb Se Se Se Se Se Se Rb Rb O Zr O O Zr O O Zr O O Zr O O Zr O O Zr O O Zr O O Zr O O Zr O O Zr O O Zr O O Zr O O Zr O O Zr O O Zr O O Zr O O Zr O O Zr O O Zr O O Zr O O Zr O O Zr O O Zr O O Zr O O Zr O O Zr O O Zr O O Zr O O Zr O O Zr O O Zr O O Zr O O Zr O O Zr O O Zr O", "substrate_atoms": 50, "positions_from_the_learned_potential_A": [[3.9, 7.72, 7.66], [7.8, 2.42, 7.75], [5.92, 5.15, 8.4], [1.89, 5.15, 8.4], [0.0, 6.53, 8.87], [3.9, 2.62, 9.74], [5.79, 1.23, 10.25], [2.01, 1.23, 10.24], [3.9, 6.13, 11.03], [7.8, 3.98, 11.23], [0.0, 0.0, 12.9], [3.9, 2.22, 13.12], [2.03, 5.16, 13.83], [5.77, 5.16, 13.83], [3.9, 6.56, 14.36], [0.0, 2.62, 15.17], [1.87, 1.22, 15.7], [5.94, 1.22, 15.7], [0.0, 6.16, 16.41], [3.9, 3.94, 16.63], [3.9, 0.0, 18.31], [0.0, 2.22, 18.53], [5.94, 5.16, 19.24], [1.87, 5.16, 19.24], [0.0, 6.56, 19.76], [3.9, 2.62, 20.58], [5.77, 1.22, 21.11], [2.03, 1.22, 21.11], [3.9, 6.16, 21.82], [0.0, 3.94, 22.04], [0.0, 0.0, 23.72], [3.9, 2.22, 23.94], [2.03, 5.16, 24.64], [5.77, 5.16, 24.64], [3.9, 6.56, 25.17], [0.0, 2.62, 25.99], [1.87, 1.22, 26.52], [5.94, 1.22, 26.52], [0.0, 6.16, 27.23], [3.9, 3.94, 27.44], [3.93, 0.01, 29.12], [0.11, 2.14, 29.44], [5.85, 5.11, 29.92], [1.82, 5.21, 30.07], [7.68, 6.48, 30.58], [3.77, 2.36, 31.91], [5.71, 1.0, 31.84], [2.05, 1.34, 33.18], [3.85, 6.04, 32.74], [7.38, 3.81, 32.71], [0.69, 4.43, 52.82], [1.47, 2.85, 51.83], [3.03, 3.64, 50.85], [0.69, 4.43, 50.16], [2.25, 5.22, 49.15], [3.04, 3.65, 48.12], [0.7, 4.44, 47.54], [1.47, 2.86, 46.51], [3.04, 3.65, 45.44], [0.69, 4.44, 44.94], [2.25, 5.23, 43.87], [3.04, 3.65, 42.81], [0.69, 4.44, 42.3], [1.47, 2.86, 41.24], [3.04, 3.65, 40.18], [0.7, 4.44, 39.61], [2.26, 5.22, 38.58], [3.04, 3.65, 37.55], [0.7, 4.37, 36.86], [1.57, 2.85, 35.81], [3.08, 3.91, 34.91], [2.25, 1.28, 52.82], [3.03, 7.58, 51.83], [4.6, 0.49, 50.85], [2.25, 1.28, 50.16], [3.81, 2.07, 49.15], [4.6, 0.5, 48.12], [2.26, 1.29, 47.54], [3.04, 7.59, 46.51], [4.6, 0.5, 45.44], [2.26, 1.29, 44.94], [3.82, 2.07, 43.87], [4.6, 0.5, 42.81], [2.26, 1.29, 42.3], [3.04, 7.59, 41.24], [4.6, 0.49, 40.19], [2.25, 1.28, 39.61], [3.82, 2.08, 38.6], [4.6, 0.51, 37.59], [2.25, 1.3, 36.86], [2.99, 7.6, 35.9], [4.67, 0.3, 34.96], [5.38, 2.85, 52.82], [6.16, 1.28, 51.83], [7.72, 2.06, 50.85], [5.38, 2.85, 50.16], [6.93, 3.65, 49.15], [7.72, 2.07, 48.12], [5.38, 2.86, 47.54], [6.16, 1.29, 46.51], [7.72, 2.07, 45.44], [5.38, 2.86, 44.94], [6.94, 3.65, 43.87], [7.72, 2.07, 42.81], [5.38, 2.86, 42.3], [6.16, 1.29, 41.24], [7.72, 2.08, 40.18], [5.38, 2.86, 39.62], [6.96, 3.61, 38.59], [7.68, 2.02, 37.59], [5.36, 2.84, 36.9], [6.15, 1.26, 35.96], [7.62, 2.2, 34.96], [6.94, 7.58, 52.82], [7.72, 6.0, 51.83], [1.47, 6.79, 50.85], [6.94, 7.58, 50.16], [0.69, 0.5, 49.15], [1.47, 6.8, 48.12], [6.94, 7.59, 47.54], [7.72, 6.01, 46.51], [1.47, 6.8, 45.44], [6.94, 7.59, 44.94], [0.69, 0.5, 43.87], [1.48, 6.8, 42.81], [6.94, 7.59, 42.3], [7.72, 6.01, 41.24], [1.48, 6.8, 40.18], [6.94, 7.59, 39.63], [0.69, 0.49, 38.6], [1.46, 6.79, 37.55], [6.94, 7.56, 36.9], [7.72, 5.97, 35.97], [1.48, 6.63, 34.9], [3.82, 6.01, 52.82], [4.6, 4.43, 51.83], [6.16, 5.22, 50.85], [3.81, 6.01, 50.16], [5.37, 6.8, 49.15], [6.16, 5.23, 48.12], [3.82, 6.02, 47.54], [4.6, 4.44, 46.51], [6.16, 5.23, 45.44], [3.82, 6.01, 44.94], [5.38, 6.8, 43.87], [6.16, 5.23, 42.81], [3.82, 6.01, 42.3], [4.6, 4.44, 41.24], [6.16, 5.23, 40.19], [3.81, 6.01, 39.63], [5.37, 6.8, 38.6], [6.17, 5.21, 37.57], [3.82, 6.05, 36.94], [4.63, 4.48, 36.01], [6.17, 5.21, 34.88]], "relaxed_positions_A": [[3.9, 7.72, 7.66], [7.8, 2.42, 7.75], [5.92, 5.15, 8.4], [1.89, 5.15, 8.4], [0.0, 6.53, 8.87], [3.9, 2.62, 9.74], [5.79, 1.23, 10.25], [2.01, 1.23, 10.24], [3.9, 6.13, 11.03], [7.8, 3.98, 11.23], [0.0, 0.0, 12.9], [3.9, 2.22, 13.12], [2.03, 5.16, 13.83], [5.77, 5.16, 13.83], [3.9, 6.56, 14.36], [0.0, 2.62, 15.17], [1.87, 1.22, 15.7], [5.94, 1.22, 15.7], [0.0, 6.16, 16.41], [3.9, 3.94, 16.63], [3.9, 0.0, 18.31], [0.0, 2.22, 18.53], [5.94, 5.16, 19.24], [1.87, 5.16, 19.24], [0.0, 6.56, 19.76], [3.9, 2.62, 20.58], [5.77, 1.22, 21.11], [2.03, 1.22, 21.11], [3.9, 6.16, 21.82], [0.0, 3.94, 22.04], [0.0, 0.0, 23.72], [3.9, 2.22, 23.94], [2.03, 5.16, 24.64], [5.77, 5.16, 24.64], [3.9, 6.56, 25.17], [0.0, 2.62, 25.99], [1.87, 1.22, 26.52], [5.94, 1.22, 26.52], [0.0, 6.16, 27.23], [3.9, 3.94, 27.44], [3.94, 0.05, 29.21], [0.07, 2.14, 29.4], [5.85, 5.1, 29.9], [1.83, 5.18, 30.08], [7.67, 6.48, 30.55], [3.96, 2.34, 32.06], [5.84, 0.9, 31.93], [2.16, 1.32, 33.28], [3.88, 6.02, 32.71], [7.44, 3.82, 32.65], [0.69, 4.43, 52.79], [1.47, 2.85, 51.81], [3.03, 3.64, 50.82], [0.69, 4.43, 50.13], [2.25, 5.22, 49.12], [3.04, 3.65, 48.09], [0.7, 4.44, 47.51], [1.47, 2.86, 46.48], [3.04, 3.65, 45.41], [0.69, 4.44, 44.91], [2.25, 5.23, 43.84], [3.04, 3.65, 42.78], [0.69, 4.44, 42.27], [1.47, 2.86, 41.21], [3.04, 3.65, 40.16], [0.7, 4.44, 39.59], [2.26, 5.23, 38.55], [3.05, 3.66, 37.54], [0.69, 4.38, 36.86], [1.57, 2.86, 35.78], [3.05, 3.96, 34.9], [2.25, 1.28, 52.79], [3.03, 7.58, 51.81], [4.6, 0.49, 50.82], [2.25, 1.28, 50.13], [3.81, 2.07, 49.12], [4.6, 0.5, 48.09], [2.26, 1.29, 47.51], [3.04, 7.59, 46.48], [4.6, 0.5, 45.41], [2.26, 1.29, 44.91], [3.82, 2.07, 43.84], [4.6, 0.5, 42.78], [2.26, 1.29, 42.27], [3.04, 7.59, 41.21], [4.6, 0.5, 40.17], [2.25, 1.28, 39.6], [3.82, 2.09, 38.57], [4.61, 0.52, 37.57], [2.25, 1.31, 36.85], [2.98, 7.61, 35.84], [4.69, 0.26, 34.97], [5.38, 2.85, 52.79], [6.16, 1.28, 51.81], [7.72, 2.06, 50.82], [5.38, 2.85, 50.13], [6.93, 3.65, 49.12], [7.72, 2.07, 48.09], [5.38, 2.86, 47.51], [6.16, 1.29, 46.48], [7.72, 2.07, 45.41], [5.38, 2.86, 44.91], [6.94, 3.65, 43.84], [7.72, 2.07, 42.78], [5.38, 2.86, 42.27], [6.16, 1.29, 41.21], [7.72, 2.08, 40.17], [5.38, 2.86, 39.61], [6.96, 3.62, 38.56], [7.67, 2.03, 37.57], [5.35, 2.85, 36.87], [6.15, 1.27, 35.91], [7.62, 2.25, 34.96], [6.94, 7.58, 52.79], [7.72, 6.0, 51.81], [1.47, 6.79, 50.82], [6.94, 7.58, 50.13], [0.69, 0.5, 49.12], [1.48, 6.8, 48.09], [6.94, 7.59, 47.51], [7.72, 6.01, 46.48], [1.47, 6.8, 45.41], [6.94, 7.59, 44.91], [0.69, 0.5, 43.84], [1.48, 6.8, 42.78], [6.94, 7.59, 42.27], [7.72, 6.01, 41.21], [1.47, 6.8, 40.16], [6.93, 7.59, 39.61], [0.68, 0.49, 38.57], [1.46, 6.8, 37.54], [6.95, 7.57, 36.88], [7.71, 5.97, 35.94], [1.47, 6.61, 34.89], [3.82, 6.01, 52.79], [4.6, 4.43, 51.81], [6.16, 5.22, 50.82], [3.81, 6.0, 50.13], [5.37, 6.8, 49.12], [6.16, 5.23, 48.09], [3.82, 6.02, 47.51], [4.6, 4.44, 46.48], [6.16, 5.23, 45.41], [3.82, 6.01, 44.91], [5.38, 6.8, 43.84], [6.16, 5.23, 42.78], [3.82, 6.01, 42.27], [4.6, 4.44, 41.21], [6.16, 5.23, 40.17], [3.81, 6.01, 39.61], [5.36, 6.82, 38.56], [6.16, 5.22, 37.55], [3.81, 6.07, 36.92], [4.63, 4.49, 35.98], [6.17, 5.21, 34.85]], "largest_force_eV_per_A": 0.051}, "notes_on_the_results": {"warnings": ["In the slab of ZrO₂, the elements' potentials have shifted from the bulk's by amounts that differ by 0.36 eV, and their mean places its edges.", "The joined cell has rearranged, moving an atom of Se in Rb₂Se₃ by 1.4 Å, and another search could end elsewhere."]}, "run_times": ["structure search with the learned potential PET-MAD and D3 (155 atoms): 310 s on 16 vCPUs (AMD EPYC).", "r²SCAN+rVV10 potentials and edges of a bulk crystal in our DFT code, 2 runs (6 to 10 atoms): 4 to 10 s each on 16 vCPUs (AMD EPYC).", "HSE06 band edges of a bulk crystal in our DFT code, 2 runs (6 to 10 atoms): 6 to 28 s each on 16 vCPUs (AMD EPYC).", "r²SCAN+rVV10 relaxation of a slab in our DFT code, 3 runs (50 to 155 atoms): 39 to 520 s each on 16 vCPUs (AMD EPYC).", "r²SCAN+rVV10 single point of a slab in our DFT code, 3 runs (50 to 155 atoms): 76 to 281 s each on 16 vCPUs (AMD EPYC, Intel Xeon)."]}